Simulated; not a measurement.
{"formula": "Mn2Ni5Sn", "space_group": "Pbam", "property": "orbital make-up of the electronic states", "method": {"name": "r²SCAN, with Löwdin's projections of the states", "program": "our DFT code", "known_error": "In our tests on 61 crystals, our DFT code and VASP agreed within 0.05 eV on a centre and 1 point on a share nine times in ten, but another choice of orbitals often changes a share by 10 to 60% of itself, and typically moves a centre by 0.1 eV, or by 0.3 for an early metal's d and 0.7 for a metal's p."}, "notes": ["Our DFT code projects the states on free atoms' orbitals, made orthogonal by Löwdin's method, and our own script averages over energy, so counts and shares are approximate.", "A shell's centre is the mean energy of the middle 80% of its filled states, over all its element's atoms, and its marks are the means around their 10% and 90% points. Its count includes its share of the bonds, so a formally empty shell has one too.", "Energies are from the Fermi level, and states are counted down to −12 eV, or −17 for Sn 5s and Sn 5p. A shell may have gaps between its marks, so its centre is a mean and needn't be a level. Weight in a distant band can pull a mark far out, and the centre too.", "Densities of states are of both spins, and are converged to about 5%, except beside narrow peaks and in dips. Those at the Fermi level are averaged over about 0.1 eV, so beside a steep edge they take in its tail.", "The rest of the states lies in shells that aren't named, such as most elements' outer s, or in no orbital, as between the atoms. Most metals' empty p shells aren't projected on, so their neighbours' counts and shares take in part of that weight.", "These states are calculated without spin–orbit coupling, which would split Sn 5p.", "The remaining notes are on the crystal's structure and ground state.", "r²SCAN can give a metal moments that are too large, or that the real one lacks, and can choose the wrong order."], "values": {"filled_shells": {"Mn 3d": {"electrons_per_atom": 5.6, "centre_eV": -2.99, "lower_mark_eV": -4.7, "upper_mark_eV": -1.2}, "Ni 3d": {"electrons_per_atom": 8.9, "centre_eV": -2.16, "lower_mark_eV": -3.9, "upper_mark_eV": -1.0}, "Sn 5s": {"electrons_per_atom": 1.5, "centre_eV": -8.88, "lower_mark_eV": -10.6, "upper_mark_eV": -3.4}, "Sn 5p": {"electrons_per_atom": 3.2, "centre_eV": -4.54, "lower_mark_eV": -6.9, "upper_mark_eV": -1.5}}, "states_at_the_fermi_level_per_eV_per_atom": 0.37, "mean_states_per_eV_per_atom_in_ranges_from_the_fermi_level": {"−1.5 to 0 eV": 1.36, "−0.3 to 0 eV": 0.46, "0 to 0.3 eV": 0.32, "0 to 1.5 eV": 0.6}, "shares_at_the_fermi_level_percent": {"Ni 3d": 64, "Mn 3d": 9, "Sn 5p": 8, "Sn 5s": 2, "the rest": 16}, "states_at_the_fermi_level_per_eV_per_atom_of_its_element": {"Mn 3d": 0.14, "Ni 3d": 0.38, "Sn 5s": 0.057, "Sn 5p": 0.25}}, "structure": {"cell": {"a": 5.163, "b": 10.245, "c": 3.769}, "sites": [["Mn", "4g", 0.2071, 0.1373, 0], ["Ni", "2b", 0, 0, 0.5], ["Ni", "4g", 0.2317, 0.376, 0], ["Ni", "4h", 0.0375, 0.7541, 0.5], ["Sn", "2d", 0, 0.5, 0.5]], "relaxed_in": "r²SCAN", "starting_structure": "a guess, made by putting other elements into a known structure and scaling its cell"}, "ground_state": {"method": "r²SCAN", "program": "our DFT code", "energy_above_hull_meV_per_atom": 42, "magnetic_order": "ferromagnetic"}, "notes_on_the_results": {"notes": ["Within 1.5 eV of the Fermi level the density of states, per eV and atom and averaged over about 0.1 eV, is highest (2.79) at −1.30 eV. Within 1.5 eV of the Fermi level it is lowest (0.31) at +0.20 eV."]}, "run_times": {"this_property": ["Our DFT code, r²SCAN single point with density of states (16 atoms, 280 k-points, 1,547-point k-mesh for the density of states, spin-polarised): 4.1 min on 16 vCPUs (Intel Xeon)."]}}